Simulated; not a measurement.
{"property": "migration barrier, by several methods", "host": "Si", "host_structure": "diamond-cubic", "defect": "interstitial V", "charge": 2, "unpaired_electrons": 3, "definition": "The highest point of the lowest path that was found on which the guest can travel without end in at least one direction, counted from the defect's lowest form (a form is a relaxed local minimum), at a fixed charge and spin. As for diffusion in equilibrium, the path needn't pass through that form, though a guest that starts there has to get out of it first. The guest may take a host atom's site while that atom stays beside it (within 3.3 Å for the lowest form, unless the path has a lower one, and about 4.7 Å on the way, or 0.3 Å more in the larger cell). It leaves out the energy to form the defect, and any trapping at others. That path is r²SCAN's, for travel in all three dimensions. A rough first look in r²SCAN tried the charges +2, +1 and 0. This one was taken as the lowest of those over part of the gap. It needn't be the stable one at a given Fermi level.", "in_every_method": "The structures are r²SCAN's, in fixed supercells on the host's r²SCAN lattice, and the other methods' values are at those. A method shares the doubts of those that it builds on. There is no zero-point, thermal or spin–orbit term, and the two functionals have no added dispersion term. The number of unpaired electrons is held. A charged cell has a uniform background, and no correction, which would nearly cancel in a barrier.", "check_against_measurements": "The measured barriers were of guests and vacancies, mostly in silicon, all under 2.1 eV, and none of a halogen. RPA+ and CCSD(T) came no nearer than r²SCAN. The search can miss a lower form or path, which no later method would mend, and a measured barrier can include trapping or be along a harder direction.", "methods": [{"method": "r²SCAN", "program": "dft", "how": "Plane-wave PAW DFT, on the host's r²SCAN lattice, with the supercell fixed and all atoms free. Forms were relaxed from many starts and joined by climbing-image elastic bands, in r²SCAN at 420 eV, in 64 sites with 2×2×2 k-points. The search then went on from its low forms and hops in 216 sites with one mean-value k-point. In all it took 48 relaxations and 20 bands in r²SCAN. r²SCAN's barrier is from single points on the deciding structures, at 520 eV with 2×2×2 k-points. Those runs were made earlier, and aren't among the times below.", "known_error": "It missed 20 measured barriers in covalent semiconductors by 0.11 eV on average (at worst 0.75 too low).", "barrier_eV": 1.59}, {"method": "HSE06", "program": "dft", "how": "r²SCAN's value, plus the change from r²SCAN to HSE06 in self-consistent single points, in 64 sites at 520 eV with 2×2×2 k-points.", "known_error": "It missed 20 measured barriers in covalent semiconductors by 0.14 eV on average (at worst 0.76 too low).", "barrier_eV": 1.55}, {"method": "RPA+ on r²SCAN's orbitals", "program": "dft", "how": "r²SCAN's value, plus the change from r²SCAN to exact exchange with random-phase correlation and a local short-range correction, evaluated once on r²SCAN's orbitals. That is for the whole cell of 64 sites at 500 eV, without the cores' correlation, at the one k-point (½, ½, 0).", "known_error": "It missed 19 measured barriers in covalent semiconductors by 0.11 eV on average (at worst 0.78 too low). Another k-point moved its change by up to 0.24 eV in a test with a small gap, and by 0.03 or less in four others.", "barrier_eV": 1.64, "each_run_with_its_scf": ["10.2 minutes on 32 vCPUs, with 17 GiB", "8.9 minutes on 32 vCPUs, with 16 GiB"]}, {"method": "RPA+ on HSE06's orbitals", "program": "dft", "how": "HSE06's value, plus the change from HSE06 to exact exchange with random-phase correlation and a local short-range correction, evaluated once on HSE06's orbitals. That is for the whole cell of 64 sites at 500 eV, without the cores' correlation, at the one k-point (½, ½, 0).", "known_error": "It missed 20 measured barriers in covalent semiconductors by 0.11 eV on average (at worst 0.77 too low). Other k-points moved its change by up to 0.05 eV in five hops in Si and Ge.", "barrier_eV": 1.59, "each_run_with_its_scf": ["11.2 minutes on 32 vCPUs, with 24 GiB", "11.0 minutes on 32 vCPUs, with 24 GiB"]}, {"method": "CCSD(T) embedded in RPA+", "program": "dft", "how": "The value in RPA+ on HSE06's orbitals, plus the change when coupled cluster with singles, doubles and perturbative triples replaces it for a region around the defect, in the same cell and at the same k-point. It keeps about 8 to 11 virtual natural orbitals for each occupied one, with an MP2 correction for more. The rest of the crystal stays in RPA+.", "known_error": "It missed 20 measured barriers in covalent semiconductors by 0.11 eV on average (at worst 0.73 too low). A larger region or more virtual orbitals moved it by up to 0.03 eV in five simple closed-shell hops.", "why_null": "It wasn't run, since a region of whole shells, with all the nearest neighbours of the atoms that change, would have over about 33 occupied orbitals, the limit that was set for these machines' memory.", "barrier_eV": null}], "structures": {"about": "r²SCAN's places in the smaller cell, in Å, of the atoms near the change, at the minimum and then at the saddle, where like atoms are paired by nearness. The saddle needn't lie beside the minimum, so the arrows needn't show a single hop, and an atom's periodic image may be nearer to the guest than the place that is shown.", "unit_cell_ang": [[5.444, 0.0, 0.0], [0.0, 5.444, 0.0], [0.0, 0.0, 5.444]], "supercell_ang": [[0.0, -10.888, 0.0], [-10.888, 0.0, 0.0], [0.0, 0.0, -10.888]], "atoms": ["V 0.00 0.00 0.00 → -0.68 -0.68 -0.68", "Si -1.42 1.42 -1.42 → -1.39 1.49 -1.40", "Si 0.00 -2.75 0.00 → 0.04 -2.85 0.04", "Si 1.42 -1.42 -1.42 → 1.53 -1.38 -1.46", "Si -2.75 0.00 0.00 → -2.88 0.02 0.10", "Si -1.42 -1.42 1.42 → -1.46 -1.38 1.52", "Si 0.00 0.00 -2.75 → 0.10 0.02 -2.89", "Si 1.42 1.42 1.42 → 1.34 1.34 1.34", "Si 2.75 0.00 0.00 → 2.75 0.01 -0.01", "Si 0.00 2.75 0.00 → 0.01 2.75 0.00", "Si 0.00 0.00 2.75 → 0.00 0.01 2.75"]}, "run_times": ["r²SCAN single point, in the DFT code, 2 runs (65 atoms): 26 to 28 s each on 16 vCPUs (AMD EPYC).", "HSE06 single point, in the DFT code, 2 runs (65 atoms): 142 to 434 s each on 16 vCPUs (AMD EPYC).", "RPA+ single point on r²SCAN's orbitals, in the DFT code, 2 runs (65 atoms): 533 to 612 s each on 32 vCPUs (AMD EPYC).", "RPA+ single point on HSE06's orbitals, in the DFT code, 2 runs (65 atoms): 661 to 671 s each on 32 vCPUs (AMD EPYC)."]}